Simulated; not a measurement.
{"formula": "HfZr3Ru4", "space_group": "R-3m", "property": "orbital make-up of the electronic states", "method": {"name": "r²SCAN, with Löwdin's projections of the states", "program": "our DFT code", "known_error": "In our tests on 61 crystals, our DFT code and VASP agreed within 0.05 eV on a centre and 1 point on a share nine times in ten, but another choice of orbitals often changes a share by 10 to 60% of itself, and typically moves a centre by 0.1 eV, or by 0.3 for an early metal's d and 0.7 for a metal's p."}, "notes": ["Our DFT code projects the states on free atoms' orbitals, made orthogonal by Löwdin's method, and our own script averages over energy, so counts and shares are approximate.", "A shell's centre is the mean energy of the middle 80% of its filled states, over all its element's atoms, and its marks are the means around their 10% and 90% points. Its count includes its share of the bonds, so a formally empty shell has one too.", "Energies are from the Fermi level, and states are counted down to −12 eV, or −17 for Hf 5d and Zr 4d. A shell may have gaps between its marks, so its centre is a mean and needn't be a level. Weight in a distant band can pull a mark far out, and the centre too.", "Densities of states are of both spins, and are converged to about 5%, except beside narrow peaks and in dips. Those at the Fermi level are averaged over about 0.1 eV, so beside a steep edge they take in its tail.", "The rest of the states lies in shells that aren't named, such as most elements' outer s, or in no orbital, as between the atoms. Most metals' empty p shells aren't projected on, so their neighbours' counts and shares take in part of that weight.", "These states are calculated without spin–orbit coupling, which would split Hf 5d."], "values": {"filled_shells": {"Hf 5d": {"electrons_per_atom": 2.8, "centre_eV": -3.01, "lower_mark_eV": -4.5, "upper_mark_eV": -1.2}, "Zr 4d": {"electrons_per_atom": 2.9, "centre_eV": -3.0, "lower_mark_eV": -4.6, "upper_mark_eV": -1.1}, "Ru 4d": {"electrons_per_atom": 7.4, "centre_eV": -2.84, "lower_mark_eV": -4.3, "upper_mark_eV": -1.6}}, "states_at_the_fermi_level_per_eV_per_atom": 0.22, "mean_states_per_eV_per_atom_in_ranges_from_the_fermi_level": {"−1.5 to 0 eV": 0.45, "−0.3 to 0 eV": 0.23, "0 to 0.3 eV": 0.25, "0 to 1.5 eV": 0.93}, "shares_at_the_fermi_level_percent": {"Ru 4d": 37, "Zr 4d": 33, "Hf 5d": 9, "the rest": 20}, "states_at_the_fermi_level_per_eV_per_atom_of_its_element": {"Hf 5d": 0.16, "Zr 4d": 0.19, "Ru 4d": 0.16}}, "structure": {"cell": {"a": 4.599, "c": 22.531}, "sites": [["Hf", "3a", 0, 0, 0], ["Zr", "3b", 0, 0, 0.5], ["Zr", "6c", 0, 0, 0.2505], ["Ru", "6c", 0, 0, 0.1246], ["Ru", "6c", 0, 0, 0.3746]], "relaxed_in": "r²SCAN", "starting_structure": "a guess, made by putting other elements into another crystal's structure, and relaxing or resizing it with learned potentials"}, "ground_state": {"method": "r²SCAN", "program": "our DFT code", "energy_above_hull_meV_per_atom": 0, "magnetic_order": "none"}, "notes_on_the_results": {"notes": ["Within 1.5 eV of the Fermi level the density of states, per eV and atom and averaged over about 0.1 eV, is highest (1.52) at the upper end of that range. Within 1.5 eV of the Fermi level it is lowest (0.16) at +0.05 eV."]}, "run_times": {"this_property": ["Our DFT code, r²SCAN single point with density of states (8 atoms, 9×9×9 k-mesh, 17×17×17 k-mesh for the density of states): 30 s on 16 vCPUs (AMD EPYC)."]}}